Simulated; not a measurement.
{"formula": "Ba6As3Br2Cl", "space_group": "P-3m1", "property": "orbital make-up of the electronic states", "method": {"name": "r²SCAN+rVV10, with Löwdin's projections of the states", "program": "our DFT code", "known_error": "In our tests on 61 crystals, our DFT code and VASP agreed within 0.05 eV on a centre and 1 point on a share nine times in ten, but another choice of orbitals often changes a share by 10 to 60% of itself, and typically moves a centre by 0.1 eV, or by 0.3 for an early metal's d and 0.7 for a metal's p."}, "notes": ["Our DFT code projects the states on free atoms' orbitals, made orthogonal by Löwdin's method, and our own script averages over energy, so counts and shares are approximate.", "A shell's centre is the mean energy of the middle 80% of its filled states, over all its element's atoms, and its marks are the means around their 10% and 90% points. Its count includes its share of the bonds, so a formally empty shell has one too.", "Energies are from the valence-band top, and states are counted down to −17 eV. A shell may have gaps between its marks, so its centre is a mean and needn't be a level. Weight in a distant band can pull a mark far out, and the centre too.", "The shares of the highest filled and the lowest empty state are means over any states that are degenerate with them. Those within 0.3 eV can differ, since a flatter band nearby can outweigh that state.", "The rest of the states lies in shells that aren't named, such as most elements' outer s, or in no orbital, as between the atoms. Most metals' empty p shells aren't projected on, so their neighbours' counts and shares take in part of that weight.", "The empty d shell of Ba is projected on for the shares, and not for the counts.", "The d shell of Ba is wide enough to take in part of the neighbours' states, so its weight in the filled states can be too high.", "These states are calculated without spin–orbit coupling, which would split Ba 5p and Br 4p.", "The remaining notes are on the crystal's structure and ground state.", "The gap in r²SCAN+rVV10 is typically 20 to 30% too narrow, by our tests."], "values": {"filled_shells": {"Ba 5p": {"electrons_per_atom": 6.0, "centre_eV": -12.89, "lower_mark_eV": -13.2, "upper_mark_eV": -12.7}, "As 4s": {"electrons_per_atom": 1.8, "centre_eV": -8.27, "lower_mark_eV": -9.6, "upper_mark_eV": -8.2}, "As 4p": {"electrons_per_atom": 5.0, "centre_eV": -0.34, "lower_mark_eV": -1.0, "upper_mark_eV": -0.1}, "Br 4p": {"electrons_per_atom": 5.8, "centre_eV": -4.19, "lower_mark_eV": -4.4, "upper_mark_eV": -4.0}, "Cl 3p": {"electrons_per_atom": 5.8, "centre_eV": -4.62, "lower_mark_eV": -4.8, "upper_mark_eV": -4.5}}, "shares_within_0.3_eV_of_the_valence_band_top_percent": {"As 4p": 69, "Ba 5d": 26, "the rest": 4}, "shares_within_0.3_eV_of_the_conduction_band_bottom_percent": {"Ba 5d": 95, "As 4p": 1, "the rest": 3}, "shares_of_the_highest_filled_state_percent": {"As 4p": 71, "Ba 5d": 24, "Br 4p": 1, "Cl 3p": 1, "the rest": 3}, "shares_of_the_lowest_empty_state_percent": {"Ba 5d": 97, "the rest": 3}}, "structure": {"cell": {"a": 4.75, "c": 22.922}, "sites": [["Ba", "2c", 0, 0, 0.2645], ["Ba", "2d", "1/3", "2/3", 0.0747], ["Ba", "2d", "1/3", "2/3", 0.5861], ["As", "1a", 0, 0, 0], ["As", "2d", "1/3", "2/3", 0.3392], ["Br", "2d", "1/3", "2/3", 0.8304], ["Cl", "1b", 0, 0, 0.5]], "relaxed_in": "r²SCAN+rVV10", "starting_structure": "a guess, made by putting other elements into another crystal's structure, and relaxing or resizing it with learned potentials"}, "ground_state": {"method": "r²SCAN+rVV10", "program": "our DFT code", "energy_above_hull_meV_per_atom": 0, "magnetic_order": "none"}, "notes_on_the_results": {"notes": ["The highest energy at which Ba 5p holds most of the states is −12.71 eV, and the next band begins 4.30 eV above that."]}, "run_times": {"this_property": ["Our DFT code, r²SCAN+rVV10 single point with density of states, 2 runs (12 atoms, 108 k-points, 588-point k-mesh for the density of states): 15 to 36 s each on 16 vCPUs.", "Of these, the runs added for the analysis of the shells (methods run: r²SCAN+rVV10) used 4.0 vCPU-minutes.", "Of these, the runs added for the analysis of the band edges (methods run: r²SCAN+rVV10) used 9.6 vCPU-minutes.", "A calculation may also rest on runs that weren't added for it."]}}